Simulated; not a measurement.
{"property": "segregation of a dopant, solute or vacancy to a planar fault", "host": "C", "host_structure": "diamond-cubic", "fault": "coherent twin boundary on (1 1 1)", "guest": "Al on a site of C, neutral, with its carrier, as in a heavily doped crystal", "series": ["Guests on sites of C at the coherent twin boundary on (1 1 1) in diamond-cubic C"], "definition": "A segregation energy is that of the cell with the guest at a site, less that with it at the reference, 9.0 Å from the fault's middle. A negative one means that the fault binds the guest. The record is for this charge alone, which needn't be the stable one. The dopant's carrier stays in the cell, at 4.1×10²⁰ per cm³, so a shallow one stands for a heavily doped crystal, and not for a lone neutral dopant.", "method": "r²SCAN, with plane waves and PAW, in a fixed periodic cell of 432 sites, in which the faults lie 19 Å apart and the guest 8.7 Å from its images. The learned potential PET-MAD, which knows no charge, relaxed 24 starts, with the guest or its neighbours pushed off each site. r²SCAN relaxed every atom, from each ideal site, shaken and without symmetry. The plane waves faded out smoothly about a cutoff of 390 eV, with Gaussian smearing of 0.05 eV, and energies are taken to zero width. It was relaxed on 4×4×1 k-points, and its energy is on 8×8×1. The DFT code's search for lower electronic states ran on each final structure, on the coarser mesh, and included magnetic ones. PBEsol repeated the main sites as single points on r²SCAN's structures, at 390 eV. The structures were scaled by 0.998 for PBEsol, which brings the pure host to that functional's own volume. There is no spin–orbit coupling, and no vibration or temperature. Neighbours are listed out to 1.88 Å, or to 1.22 times the nearest one's distance if that is more.", "known_errors": "No segregation energy has been checked against a measurement. Wider or longer cells moved ten guests' energies by 0.003 eV (3%) on average, and at most by 0.019. A search with about three times the starts, and harder shakes, changed one of 32 cases drawn at random by over 0.01 eV: an interstitial H, by 0.08. None of those guests had a lone pair.", "doubts": ["Some of these results are doubtful; see the notes after them."], "segregation_energy_on_the_site_nearest_the_fault's_middle_eV": {"r2SCAN": -0.291, "PBEsol": -0.287}, "agreement": "The methods agree on the sign. They span 0.004, or 1% of their mean size.", "lowest_site_near_the_fault": {"height_ang": -1.3, "segregation_energy_eV": {"r2SCAN": -0.366, "PBEsol": -0.343}}, "sites": [{"height_ang": -0.78, "segregation_energy_eV": {"r2SCAN": -0.291, "PBEsol": -0.287}, "r2SCAN": {"without_the_guest": {"stacking": "hexagonal", "neighbours_ang": "3 C at 1.543, 1 C at 1.565", "bader_charge_e": -0.01}, "neighbours_ang": "1 C at 1.773, 3 C at 1.786", "move_off_the_site_ang": 0.03, "bader_charge_e": 2.41, "segregation_on_the_coarser_mesh_eV": -0.279}}, {"height_ang": -1.3, "segregation_energy_eV": {"r2SCAN": -0.366, "PBEsol": -0.343}, "r2SCAN": {"without_the_guest": {"stacking": "cubic", "neighbours_ang": "4 C at 1.542", "bader_charge_e": 0.01}, "neighbours_ang": "1 C at 1.776, 3 C at 1.789", "move_off_the_site_ang": 0.02, "bader_charge_e": 2.42, "segregation_on_the_coarser_mesh_eV": -0.356}}, {"height_ang": -2.84, "segregation_energy_eV": {"r2SCAN": 0.062}, "r2SCAN": {"without_the_guest": {"stacking": "cubic", "neighbours_ang": "4 C at 1.541", "bader_charge_e": 0.0}, "neighbours_ang": "1 C at 1.763, 3 C at 1.780", "move_off_the_site_ang": 0.0, "bader_charge_e": 2.42, "segregation_on_the_coarser_mesh_eV": 0.068}}, {"height_ang": -3.35, "segregation_energy_eV": {"r2SCAN": -0.008}, "r2SCAN": {"without_the_guest": {"stacking": "cubic", "neighbours_ang": "4 C at 1.542", "bader_charge_e": 0.0}, "neighbours_ang": "1 C at 1.770, 3 C at 1.781", "move_off_the_site_ang": 0.01, "bader_charge_e": 2.41, "segregation_on_the_coarser_mesh_eV": -0.004}}, {"height_ang": -7.46, "segregation_energy_eV": {"r2SCAN": -0.001}, "r2SCAN": {"without_the_guest": {"stacking": "cubic", "neighbours_ang": "4 C at 1.541", "bader_charge_e": 0.0}, "neighbours_ang": "1 C at 1.772, 3 C at 1.780", "move_off_the_site_ang": 0.01, "bader_charge_e": 2.41, "segregation_on_the_coarser_mesh_eV": 0.0}}, {"height_ang": -9.01, "role": "the reference", "stands_at_eV": 0.0, "r2SCAN": {"without_the_guest": {"stacking": "cubic", "neighbours_ang": "4 C at 1.541", "bader_charge_e": 0.0}, "neighbours_ang": "1 C at 1.772, 3 C at 1.780", "move_off_the_site_ang": 0.01, "bader_charge_e": 2.42}}], "relaxation_volume_at_the_reference_from_the_cell's_pressure_r2SCAN_ang3": 10.2, "clean_fault_r2SCAN": {"energy_mJ_per_m2": 122, "expansion_along_the_normal_ang": 0.028, "volume_for_each_site_ang3": 5.65}, "perfect_crystal_r2SCAN": {"space_group": "Fd-3m (227)", "unstrained_cell_to_which_the_indices_refer": {"a_ang": 3.56, "b_ang": 3.56, "c_ang": 3.56, "alpha": 90.0, "beta": 90.0, "gamma": 90.0}, "bulk_modulus_at_fixed_shape_and_sites_GPa": 452, "unstrained_gap_eV": 4.36}, "structures_r2SCAN": {"about": "The atoms are those nearest the guest, in Å from it, with z along the fault's normal.", "cell_ang": [[7.551, -4.36, 0.0], [0.0, 8.72, 0.0], [0.0, 0.0, 37.051]], "at_a_height_of_-0.78_ang": ["Al 0.000 0.000 0.000", "C 0.000 0.000 1.773", "C -1.446 0.835 -0.635", "C 0.000 -1.670 -0.635", "C 1.446 0.835 -0.635", "C 1.292 2.203 -0.036", "C 2.553 0.017 -0.036", "C -1.262 -2.220 -0.036", "C 1.262 -2.220 -0.036", "C -2.553 0.017 -0.036", "C -1.292 2.203 -0.036", "C -1.269 0.733 2.122", "C 0.000 -1.465 2.122", "C 1.269 0.733 2.122", "C -1.293 0.747 -2.120", "C 0.000 -1.493 -2.120", "C 1.293 0.747 -2.120"], "at_the_reference": ["Al 0.000 0.000 0.000", "C 0.000 0.000 1.772", "C 1.447 0.835 -0.615", "C 0.000 -1.671 -0.615", "C -1.447 0.835 -0.615", "C 1.290 2.205 -0.023", "C 2.555 0.015 -0.023", "C -1.265 -2.220 -0.023", "C 1.265 -2.220 -0.023", "C -2.555 0.015 -0.023", "C -1.290 2.205 -0.023", "C -1.268 -0.732 2.104", "C 1.268 -0.732 2.104", "C 0.000 1.464 2.104", "C 1.293 0.747 -2.104", "C 0.000 -1.493 -2.104", "C -1.293 0.747 -2.104"]}, "notes_on_the_results": {"doubts": ["HSE06 gave no result, as its run crashed, or ran out of time or memory."]}, "run_times": ["r²SCAN relaxation of the perfect crystal, in the DFT code (2 atoms): 6 s on 8 vCPUs (AMD EPYC).", "r²SCAN relaxation of a fault, with single points of it and of the perfect crystal, in the DFT code (36 atoms): 49 s on 16 vCPUs (AMD EPYC).", "a search of a guest's sites and forms on the learned potential PET-MAD (432 atoms): 469 s on 32 vCPUs (AMD EPYC).", "r²SCAN runs of the wide cell without a guest, in the DFT code, 2 runs (432 atoms): 102 to 683 s each on 16 vCPUs (AMD EPYC 9755, Intel Xeon).", "r²SCAN relaxation and single point of a guest at one site, in the DFT code, in which at least one calculation stopped for want of memory, 3 runs (432 atoms): 1,270 to 2,824 s each on 16 vCPUs (AMD EPYC, Intel Xeon).", "r²SCAN relaxation and single point of a guest at one site, in the DFT code, 3 runs (432 atoms): 1,364 to 3,345 s each on 16 vCPUs (AMD EPYC, Intel Xeon).", "PBEsol search for the perfect crystal's volume, in the DFT code (2 atoms): 3 s on 8 vCPUs (AMD EPYC).", "PBEsol single points on r²SCAN's structures, in the DFT code, in which at least one calculation stopped for want of memory (432 atoms): 2,592 s on 16 vCPUs (Intel Xeon).", "PBEsol single points on r²SCAN's structures, in the DFT code, 2 runs (432 atoms): 604 to 1,592 s each on 16 vCPUs (Intel Xeon)."]}